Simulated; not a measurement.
{"material": "Pm-3m CoAl(110) on F-43m AlP(110)", "family": "metals on semiconductors and insulators", "design": {"substrate": "AlP", "film": "CoAl", "fit": 1}, "method": "One abrupt interface between two stoichiometric slabs in vacuum, at 0 K, with the film strained to the substrate. Indices are on the axes of each space group's standard setting. Each crystal was relaxed beforehand in r²SCAN+rVV10 in VASP. The learned potential PET-MAD ranked its faces and endings, and with D3 chose the arrangement, and but for magnetic metals and some other magnets set the film's thinning and inner displacements and each slab's far face, which DFT holds as they are. r²SCAN+rVV10 in our DFT code (PAW, 480 eV, dipole correction) relaxed up to 6 Å on each side of the interface, and the same atoms of each slab alone, for up to three pairs of endings. The values are those of the pair with the highest work of separation less the cost of its two cuts, which is the potential's less what the bare slabs gain in DFT. Band edges are those of the unstrained bulk crystals in HSE06, plus any spin–orbit shift from r²SCAN in VASP, lined up by the atoms' potentials in each slab's middle, and followed to the interface along any field there.", "check_against_measurements": {"summary": "The barriers were compared with published measurements on 249 pairs, whatever face was measured and with a pair's two barriers related by its measured gap, and were 0.45 eV off for electrons and 0.53 for holes (root mean square), with the largest misses on wide gaps. Their differences between two substrates under one metal beat predicting none, though for electrons only narrowly without the gaps of over 5 eV, but those between two metals on one substrate didn't: they were 0.44 eV off against 0.38, though 70% of those measured at 0.2 eV or more had the right sign. The works were compared with those of 62 pairs, mostly from liquid drops on ceramics or glass and then raised by 28% (the median by which the solid metals' calculated surface energies exceed their liquids' measured surface tensions), and were 0.76 J/m² too high on average, most of all on nitrides, SiC and diamond, and their differences were worse than predicting none (1.04 against 0.54 J/m²). The dipole is unchecked. Where two metals' barriers were calculated to differ by 0.65 eV or more, the measured difference was typically a third of that, so a ranking of metals is the calculation's, and may not hold in real contacts. The 25 electron barriers that were calculated at 0.6 eV or less, with 1.5 eV or more for holes, were 0.5 eV too low on average. About a fifth of the library was added after this comparison: most of its magnets, ordered alloys and semimetals, every crystal of over 24 atoms, and those with Pr, Nd or a noble gas. Eleven electron barriers with those metals, seven of them Cr's, were then 0.77 eV off, or 0.43 without Cr on BN, which was 2.2 eV too low. Three more were stopped unfinished.", "properties": {"electron barrier": {"bar": "missed, with an error in a change of substrate of 0.63 eV, against a bar of 0.40 and 1.31 for predicting no change", "least_change_taken_as_resolved": "0.65 eV"}, "hole barrier": {"bar": "missed, with an error in a change of substrate of 0.80 eV, against a bar of 0.40 and 1.71 for predicting no change", "least_change_taken_as_resolved": "0.8 eV"}}, "failed": {"a barrier's change between two metals on one substrate": "an error of 0.44 eV, against a bar of 0.40 and 0.38 for predicting no change", "work of separation": "an error in a change of 1.04 J/m², against a bar of 0.45 and 0.54 for predicting no change"}}, "known_limit": "Against measurements of liquid metals on crystals with a gap, this method's works of separation did worse than predicting no change. They are those of ideal, clean faces, and can be many times the measured ones, above all on diamond, SiC and nitrides. Our DFT code often warns that a k-mesh, which is shifted off Γ, lacks the crystal's symmetry. For 107 bulk crystals with that warning, the HSE06 gaps were within 0.1 eV of VASP's. Its effect on the slabs is untested.", "warnings": ["Nothing tests how far the two crystals would react in time, or whether this interface could be grown. Other faces, endings or oxygen contents can give very different values."], "substrate": {"formula": "AlP", "space_group": "F-43m", "lattice_lengths_A": [5.464, 5.464, 5.464], "face": "(110)", "cells_in_the_ending": 1, "outer_planes_before_relaxing": "AlP, AlP at 1.9 Å", "on_the_relaxed_bare_face": "each element's outermost atom lies at a depth of 0.0 Å for P and 0.6 Å for Al", "hse06_gap_eV": 2.27, "r2scan_rvv10_gap_without_spin_orbit_coupling_eV": 1.86, "spin_orbit_coupling_included": false, "bare_ionisation_energy_eV": 6.28, "bare_electron_affinity_eV": 4.02}, "film": {"formula": "CoAl", "space_group": "Pm-3m", "lattice_lengths_A": [2.817, 2.817, 2.817], "face": "(110)", "cells_in_the_ending": 1, "outer_planes_before_relaxing": "CoAl, CoAl at 2.0 Å", "on_the_relaxed_bare_face": "each element's outermost atom lies at a depth of 0.0 Å for Al and 0.3 Å for Co", "note": "The lattice lengths are the unstrained crystal's, and the bare levels the strained film's.", "bare_work_function_eV": 4.99}, "fit": "2 cells of CoAl(110) on 1 of AlP(110), with [1-10] along [1-10], in 21.1 Å² and 44 atoms; the film is strained by −3.0% and −3.0% in the plane and +1.2% along its normal", "values": {"electron_barrier_eV": 0.26, "hole_barrier_eV": 2.0, "work_of_separation_J_per_m2": 2.16, "shortest_distance_across_A": 2.24, "interface_dipole_eV": 0.71}, "standard_errors": {}, "definitions": {"electron_barrier_eV": "The substrate's conduction edge less the Fermi level.", "hole_barrier_eV": "The Fermi level less the substrate's valence edge.", "work_of_separation_J_per_m2": "The energy to part the interface into two relaxed slabs, with the film still strained.", "shortest_distance_across_A": "The shortest distance between an atom of the substrate and one of the film.", "interface_dipole_eV": "How far joining raises the film's levels against the substrate's, from where a common vacuum level puts them."}, "search": ["the learned potential PET-MAD, with D3's dispersion, relaxed 32 placings, and has a work of separation of 2.32 J/m² for this one", "AlP ends, before relaxing and in one cell of its face, in AlP, AlP at 1.9 Å", "CoAl ends, before relaxing and in one cell of its face, in CoAl, CoAl at 2.0 Å"], "other_endings": [], "bonding": "shortest distance across 2.24 Å (Co–P, the film's atom first); contacts within 1.17 times their covalent radii and 0.7 Å of both atoms' shortest: Co–P 9.5 per nm² at 2.24–2.33 Å, Co–Al 4.7 per nm² at 2.51 Å, Al–P 4.7 per nm² at 2.55 Å, Al–Al 9.5 per nm² at 2.67–2.68 Å", "structure": {"cell_A": [[3.863, 0.0, 0.0], [0.0, 5.464, 0.0], [0.0, 0.0, 43.2]], "symbols": "Al P Al P Al P Al P Al P Al P Al P Al P Al P Al P Co Al Co Al Co Al Co Al Co Al Co Al Co Al Co Al Co Al Co Al Co Al Co Al", "substrate_atoms": 20, "positions_from_the_learned_potential_A": [[1.93, 2.33, 7.35], [3.86, 1.22, 6.75], [3.86, 0.0, 8.77], [1.93, 4.1, 8.86], [1.93, 2.72, 10.8], [0.0, 1.34, 10.76], [0.0, 0.0, 12.71], [1.93, 4.1, 12.71], [1.93, 2.73, 14.64], [0.0, 1.37, 14.64], [0.0, 0.0, 16.57], [1.93, 4.1, 16.57], [1.93, 2.73, 18.5], [0.0, 1.37, 18.5], [0.0, 5.46, 20.4], [1.93, 4.1, 20.45], [1.91, 2.72, 22.36], [3.85, 1.37, 22.33], [0.15, 5.38, 24.14], [2.08, 3.9, 24.4], [3.7, 0.0, 36.25], [1.77, 1.37, 36.45], [1.77, 0.0, 34.3], [3.7, 1.37, 34.34], [3.7, 0.0, 32.32], [1.77, 1.37, 32.33], [1.77, 0.0, 30.31], [3.7, 1.37, 30.33], [3.7, 0.01, 28.33], [1.77, 1.36, 28.27], [1.71, 5.46, 26.11], [3.68, 1.42, 26.29], [3.7, 2.73, 36.25], [1.77, 4.1, 36.45], [1.77, 2.73, 34.3], [3.7, 4.1, 34.34], [3.7, 2.73, 32.32], [1.77, 4.1, 32.33], [1.77, 2.73, 30.32], [3.7, 4.1, 30.32], [3.7, 2.72, 28.35], [1.77, 4.11, 28.3], [1.76, 2.78, 26.3], [3.68, 4.07, 26.41]], "relaxed_positions_A": [[1.93, 2.33, 7.35], [3.86, 1.22, 6.75], [3.86, 0.0, 8.77], [1.93, 4.1, 8.86], [1.93, 2.72, 10.8], [0.0, 1.34, 10.76], [0.0, 0.0, 12.71], [1.93, 4.1, 12.71], [1.93, 2.73, 14.64], [0.0, 1.37, 14.64], [0.0, 0.0, 16.57], [1.93, 4.1, 16.57], [1.93, 2.73, 18.5], [0.0, 1.37, 18.5], [0.01, 5.46, 20.42], [1.94, 4.1, 20.45], [1.94, 2.74, 22.39], [3.87, 1.38, 22.33], [0.19, 5.39, 24.14], [2.11, 3.93, 24.42], [3.68, -0.01, 36.31], [1.75, 1.36, 36.52], [1.75, -0.01, 34.37], [3.68, 1.36, 34.4], [3.68, -0.01, 32.38], [1.75, 1.36, 32.39], [1.75, -0.01, 30.35], [3.68, 1.35, 30.38], [3.68, -0.0, 28.35], [1.75, 1.35, 28.3], [1.69, 5.44, 26.15], [3.66, 1.4, 26.33], [3.68, 2.72, 36.31], [1.75, 4.09, 36.52], [1.75, 2.72, 34.37], [3.68, 4.09, 34.4], [3.68, 2.72, 32.38], [1.75, 4.09, 32.39], [1.75, 2.72, 30.36], [3.68, 4.09, 30.38], [3.68, 2.71, 28.38], [1.75, 4.09, 28.34], [1.74, 2.77, 26.3], [3.67, 4.06, 26.43]], "largest_force_eV_per_A": 0.016}, "run_times": ["structure search with the learned potential PET-MAD and D3 (44 atoms): 111 s on 16 vCPUs (AMD EPYC).", "r²SCAN+rVV10 potentials and edges of a bulk crystal in our DFT code (2 atoms): 12 s on 16 vCPUs (AMD EPYC).", "HSE06 band edges of a bulk crystal in our DFT code (2 atoms): 4 s on 16 vCPUs (AMD EPYC).", "r²SCAN+rVV10 relaxation of a slab in our DFT code, 3 runs (20 to 44 atoms): 16 to 78 s each on 16 vCPUs (AMD EPYC).", "r²SCAN+rVV10 single point of a slab in our DFT code, 3 runs (20 to 44 atoms): 12 to 50 s each on 16 vCPUs (AMD EPYC)."]}